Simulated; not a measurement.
{"title": "Diffusion of Cl through Ni₂Si, as an interstitial", "series": ["Cl in silicides, between the sites", "Light impurities in Ni₂Si, between the sites"], "method": "Plane-wave PAW DFT in VASP 6.6.1, in a neutral periodic cell of the ideal crystal, of fixed size, with no spin–orbit coupling. The supercells have no spin, though PBEsol tested the guest's main structures for a moment. The learned potentials PET-OMat-S 1.0 and PET-MAD-S 1.6 proposed structures and shaped the optimiser's steps, and give none of the values. r²SCAN relaxed them with quicker settings: a coarse 2×2×2 k-mesh, a smearing of 0.2 eV, a cutoff of 400 eV, and softer PAW datasets, some with fewer semicore shells. Those also gave the guest's force constants, by central differences with the host held still. Its final energies are single points at 500 eV, with the recommended or harder datasets, on a 6×6×5 mesh in the coarse mesh's density (Harris's energy), extrapolated from a smearing of 0.1 eV to none. For those each structure was given any symmetry that it had within 0.1 Å, and stretched to those datasets' lattice, which was relaxed at 800 eV. r²SCAN+rVV10, PBEsol and RPBE gave single points at those structures on the coarse mesh, stretched to each one's own lattice (for r²SCAN+rVV10 only to first order, by the pressure), and take r²SCAN's correction for the mesh and its force constants. Each relaxed its own gases and elements.", "search": "Between them the potentials found 33 forms and tried 161 paths. r²SCAN's runs on those that could matter numbered 55 for single points, 4 for relaxations and 12 for searches for saddles. Each new saddle that converged was followed down to its ends. Twenty random cases were searched again, harder and from another seed but with the same potentials. They gave no path that was over 0.02 eV (1%) lower. The guest may push out a host atom that stays near, but the crystal has no other defect. In a real film, grain boundaries are often much faster than the lattice.", "definitions": "A migration barrier is the highest saddle of the lowest path found on which the guest can travel without end in those directions, over its lowest form. Directions are on the conventional cell's three axes. The diffusivity is a lone interstitial's, from harmonic transition-state theory for each hop found, summed over the crystal's network of them. It counts only the guest's own vibrations, and leaves out the host's, tunnelling, recrossing, expansion, melting and changes of phase. The theory fails where a barrier is under a few kT, and an error of 0.1 eV is 0.75 decades at 400 °C. The activation energy and D₀ are those of the tangent to ln D against 1/kT. The permeability is the interstitials' steady flux times a film's thickness, with 1 bar of each named gas on one side and no guest on the other. It assumes a dilute solution, surfaces in equilibrium with the gases, and that no compound of the guest forms, so under a reactive gas it's only a coefficient, to be scaled down to the guest's real activity. A relaxation volume is the defect's swelling of the crystal at a fixed shape: the rise in the cell's pressure times its volume, over the bulk modulus for an even scaling of the perfect crystal. A free crystal's can differ much where the crystal is anisotropic or its atoms shift under pressure, and a small one even in sign. The strain energy is roughly what the even swelling would release, and hasn't been taken off.", "known_errors": "We found no sound measurement for this sort of guest and host, so these values are unchecked. In tests, a still finer mesh moved barriers by up to 0.04 eV (3%) in eight cases, harder datasets at 600 eV by up to 0.01 eV (1%) in six, and a self-consistent density by as much in five. The fine mesh's own correction can be 0.2 eV (about 10%), so the path that the coarse one chose may not be quite the lowest. The cell's size wasn't tested. Relaxation volumes come from the coarse mesh, and were up to 12% off for five interstitials, and probably about 20% for copper's vacancy, though one doubtful test gave 50%. A hop that seemed to lie well under the highest had only one single point, which can miss its top.", "doubts": ["Some of these results are doubtful; see the notes after them."], "host": {"name": "Ni₂Si", "structure": "Co₂Si type", "space_group": "Pnma (62)", "r²SCAN lattice constants, Å": [4.942, 3.697, 7.008], "r²SCAN bulk modulus, under a uniform stretch with no relaxation, GPa": 226, "supercell": "96 sites, about 10 Å or more from their images", "formation energy, eV per atom": {"r²SCAN": -0.54, "r²SCAN+rVV10": -0.55, "PBEsol": -0.63, "RPBE": -0.52}, "r²SCAN mean Bader charges, e": {"Ni": -0.29, "Si": 0.57}}, "traps": "In r²SCAN, the Ni vacancy binds this guest by 2.30 eV. That vacancy isn't a plain one: with the guest a host atom takes another element's site. In r²SCAN, the Si vacancy binds this guest by 4.34 eV. With vacancies in equilibrium, r²SCAN has at most about 10^-17 of the guests as interstitials at 400 °C. So a measured diffusivity would be that much lower, unless the guest moves faster with vacancies, which wasn't calculated. Such traps lower the effective diffusivity, but not the steady permeation by interstitials.", "values": {"migration barrier along [0 1 0], eV": {"static": {"r²SCAN": 0.6, "r²SCAN+rVV10": 0.61, "PBEsol": 0.62, "RPBE": 0.46}, "with zero-point energies": {"r²SCAN": 0.6, "r²SCAN+rVV10": 0.61, "PBEsol": 0.61, "RPBE": 0.46}}, "migration barrier in all three dimensions, eV": {"static": {"r²SCAN": 0.82, "r²SCAN+rVV10": 0.84, "PBEsol": 0.79, "RPBE": 0.71}, "with zero-point energies": {"r²SCAN": 0.82, "r²SCAN+rVV10": 0.84, "PBEsol": 0.78, "RPBE": 0.71}}, "agreement": "r²SCAN, r²SCAN+rVV10, PBEsol and RPBE put the lowest static barrier from 0.46 to 0.62 eV, a spread of 27% of r²SCAN's value.", "diffusivity in the fastest direction": {"direction, in r²SCAN at 400 °C": "along [0 1 0]", "log₁₀ D, with D in m²/s": {"100 °C": {"r²SCAN": -14.8, "r²SCAN+rVV10": -15.0, "PBEsol": -14.6, "RPBE": -13.1}, "400 °C": {"r²SCAN": -11.0, "r²SCAN+rVV10": -11.1, "PBEsol": -11.0, "RPBE": -10.2}, "800 °C": {"r²SCAN": -9.3, "r²SCAN+rVV10": -9.4, "PBEsol": -9.3, "RPBE": -8.7}}, "activation energy at 400 °C, eV": {"r²SCAN": 0.63, "r²SCAN+rVV10": 0.64, "PBEsol": 0.6, "RPBE": 0.5}, "log₁₀ D₀ at 400 °C, with D₀ in m²/s": {"r²SCAN": -6.3, "r²SCAN+rVV10": -6.4, "PBEsol": -6.4, "RPBE": -6.4}}, "diffusivity in the slowest direction": {"direction, in r²SCAN at 400 °C": "along [0 0 1]", "log₁₀ D, with D in m²/s": {"100 °C": {"r²SCAN": -17.7, "r²SCAN+rVV10": -18.0, "PBEsol": -17.3, "RPBE": -16.3}, "400 °C": {"r²SCAN": -12.8, "r²SCAN+rVV10": -13.0, "PBEsol": -12.6, "RPBE": -12.0}, "800 °C": {"r²SCAN": -10.6, "r²SCAN+rVV10": -10.7, "PBEsol": -10.4, "RPBE": -10.1}}, "activation energy at 400 °C, eV": {"r²SCAN": 0.81, "r²SCAN+rVV10": 0.83, "PBEsol": 0.78, "RPBE": 0.7}, "log₁₀ D₀ at 400 °C, with D₀ in m²/s": {"r²SCAN": -6.8, "r²SCAN+rVV10": -6.8, "PBEsol": -6.8, "RPBE": -6.8}}, "log₁₀ of the permeability in the fastest direction, in atoms m⁻¹ s⁻¹": {"under Cl₂": {"100 °C": {"r²SCAN": -72.7, "r²SCAN+rVV10": -71.6, "PBEsol": -68.0, "RPBE": -68.0}, "400 °C": {"r²SCAN": -32.5, "r²SCAN+rVV10": -31.9, "PBEsol": -29.9, "RPBE": -30.0}, "800 °C": {"r²SCAN": -13.8, "r²SCAN+rVV10": -13.4, "PBEsol": -12.2, "RPBE": -12.2}}, "under HCl and H₂": {"100 °C": {"r²SCAN": -86.0, "r²SCAN+rVV10": -84.8, "PBEsol": -80.8, "RPBE": -80.4}, "400 °C": {"r²SCAN": -40.0, "r²SCAN+rVV10": -39.4, "PBEsol": -37.2, "RPBE": -37.0}, "800 °C": {"r²SCAN": -18.7, "r²SCAN+rVV10": -18.3, "PBEsol": -16.9, "RPBE": -16.8}}}}, "the lowest form, in r²SCAN": {"form": "The guest lies 1.6 Å from the nearest site, which is one of Si.", "guest's nearest atoms' distances, Å": {"Ni": [2.14, 2.14, 2.2, 2.2], "Si": [2.21, 2.21]}, "guest's Bader charge, e": -0.92, "guest's Bader volume, Å³": 13.4, "quanta of the guest's vibrations, meV": [27, 33, 41], "relaxation volume, Å³": 22.8, "strain energy of the fixed cell, eV": 0.36, "atoms around the guest (x y z from it, Å)": "Ni -0.20 -1.12 1.81; Ni 0.20 1.12 -1.81; Ni -1.94 0.96 0.43; Ni 1.94 -0.96 -0.43; Si -1.53 -1.11 -1.14; Si 1.53 1.11 1.14; Si -1.10 2.76 -0.81; Si 1.10 -2.76 0.81; Ni -0.20 2.74 1.43; Ni 0.20 -2.74 -1.43; Si -1.47 0.91 2.72; Si 1.47 -0.91 -2.72; Ni -1.66 -2.76 0.40; Ni 1.66 2.76 -0.40; Ni -2.28 0.89 -2.13; Ni 2.28 -0.89 2.13; Ni -0.79 -0.93 -3.18; Ni 0.79 0.93 3.18"}, "the highest saddle for travel along [0 1 0], in r²SCAN": {"on a hop in which": "the guest moves 1.85 Å", "form": "The guest lies 1.23 Å from the nearest site, which is one of Si. Site with no atom of its own within 0.7 Å: Si (1.2 Å from the guest). An atom of Si (2.1 Å from the guest) lies off the sites, or shares one.", "guest's nearest atoms' distances, Å": {"Ni": [2.05, 2.12, 2.38, 2.38, 2.63, 2.63], "Si": [2.07, 2.58, 2.58]}, "guest's Bader charge, e": -0.93, "guest's Bader volume, Å³": 13.4, "quanta of the guest's vibrations across the path, meV": [43, 51], "relaxation volume, Å³": 23.4, "strain energy of the fixed cell, eV": 0.38, "atoms around the guest (x y z from it, Å)": "Ni 0.19 0.00 -2.05; Si 1.72 0.00 1.15; Ni -2.09 0.00 0.35; Ni -0.24 1.96 1.34; Ni -0.24 -1.96 1.34; Si -1.34 1.91 -1.10; Si -1.34 -1.91 -1.10; Ni 1.85 1.81 -0.49; Ni 1.85 -1.81 -0.49; Si -1.54 0.00 2.62; Ni 0.73 0.00 3.07; Ni -2.27 0.00 -2.23"}, "the highest saddle for travel in all three dimensions, in r²SCAN": {"on a hop in which": "the guest moves 1.64 Å", "form": "The guest lies 1.44 Å from the nearest site, which is one of Ni. Site with no atom of its own within 0.7 Å: Ni (1.4 Å from the guest). An atom of Ni (2.1 Å from the guest) lies off the sites, or shares one.", "guest's nearest atoms' distances, Å": {"Ni": [2.04, 2.05, 2.06, 2.38, 2.53], "Si": [2.39, 2.44]}, "guest's Bader charge, e": -0.73, "guest's Bader volume, Å³": 12.8, "quanta of the guest's vibrations across the path, meV": [45, 53], "relaxation volume, Å³": 25.5, "strain energy of the fixed cell, eV": 0.45, "atoms around the guest (x y z from it, Å)": "Ni 1.85 0.60 0.62; Ni -0.30 -1.66 -1.16; Ni -1.30 1.01 1.24; Ni -0.02 2.25 -0.78; Si 0.10 -1.63 1.74; Si 0.38 0.36 -2.39; Ni -1.87 0.44 -1.65; Ni 0.71 0.35 2.75; Si 0.48 2.37 1.58; Si -2.50 -1.51 -0.46; Si 2.67 -1.41 -0.41; Ni -2.43 -1.36 1.88; Si -2.40 2.33 -0.38; Ni 2.40 -1.48 1.88; Ni 1.80 -1.39 -2.64; Ni 1.32 -3.22 0.19"}, "path": {"about": "These hops can be repeated without end, with any steps between forms that differ by under 0.35 Å, which are taken to have no barrier and aren't listed. Energies here are r²SCAN's with the quicker settings, which can be 0.1 eV or more off, over form A, which is the lowest. A form with no energy wasn't fully relaxed in DFT, and its shape may be a learned potential's.", "forms": {"A": {"energy, eV": 0.0, "form": "The guest lies 1.6 Å from the nearest site, which is one of Si.", "guest's nearest atoms' distances, Å": {"Ni": [2.14, 2.14, 2.2, 2.2], "Si": [2.21, 2.21]}}}, "hops": [{"from": "A", "to": "A", "in which": "the guest moves 1.85 Å", "top, eV": 0.6}]}, "notes_on_the_results": {"doubts": ["The fixed cell holds 0.36 eV of strain with the lowest interstitial, and in a larger one its energy would probably be lower by half of that or more.", "The fixed cell holds 0.38 eV of strain with the highest saddle, and in a larger one its energy would probably be lower by half of that or more.", "The fixed cell holds 0.45 eV of strain with the highest saddle of a further direction, and in a larger one its energy would probably be lower by half of that or more.", "A hop for a further direction lies only a little under the highest by a single point, and its saddle wasn't converged, so that barrier might be higher."]}, "run_times": ["a perfect crystal, relaxed in r²SCAN in VASP, 4 runs (1 to 12 atoms): 64 to 1,853 s each on 32 vCPUs (AMD EPYC, Intel Xeon).", "a perfect crystal, relaxed in PBEsol in VASP, 3 runs (1 to 12 atoms): 35 to 659 s each on 32 vCPUs (AMD EPYC, Intel Xeon).", "a perfect crystal, relaxed in RPBE in VASP, 3 runs (1 to 12 atoms): 33 to 1,436 s each on 32 vCPUs (AMD EPYC, Intel Xeon).", "a perfect crystal, relaxed in r²SCAN+rVV10 in VASP, 3 runs (1 to 12 atoms): 77 to 718 s each on 32 vCPUs (AMD EPYC, Intel Xeon).", "a reference gas, relaxed in r²SCAN in VASP, with its vibrations, 3 runs (2 atoms): 197 to 272 s each on 16 vCPUs (AMD EPYC).", "a reference gas, relaxed in PBEsol in VASP, with its vibrations, 3 runs (2 atoms): 118 to 195 s each on 16 vCPUs (AMD EPYC).", "a reference gas, relaxed in RPBE in VASP, with its vibrations, 3 runs (2 atoms): 90 to 118 s each on 16 vCPUs (AMD EPYC).", "a reference gas, relaxed in r²SCAN+rVV10 in VASP, with its vibrations, 3 runs (2 atoms): 550 to 918 s each on 16 vCPUs (AMD EPYC).", "single points in r²SCAN and r²SCAN+rVV10 in VASP, with Bader charges by critic2, and r²SCAN's levels on the fine mesh, 8 runs (96 to 97 atoms): 2,559 to 5,744 s each on 32 vCPUs (AMD EPYC, Intel Xeon).", "a PBEsol single point in VASP, on the coarse mesh, 8 runs (96 to 97 atoms): 372 to 744 s each on 16 vCPUs (AMD EPYC, Intel Xeon).", "a RPBE single point in VASP, on the coarse mesh, 8 runs (96 to 97 atoms): 417 to 804 s each on 16 vCPUs (AMD EPYC, Intel Xeon).", "a search for forms and paths with the learned potential PET-OMat-S 1.0, which only proposes structures (97 atoms): 615 s on 8 vCPUs (Intel Xeon).", "a search for forms and paths with the learned potential PET-MAD-S 1.6, which only proposes structures (97 atoms): 1,170 s on 8 vCPUs (AMD EPYC).", "the choice of the next runs, with any further paths from the learned potential PET-OMat-S 1.0, 9 runs: 2 to 129 s each on 4 vCPUs (AMD EPYC, Intel Xeon).", "a r²SCAN single point in VASP, to screen a proposed structure, 55 runs (97 atoms): 473 to 1,346 s each on 16 vCPUs (AMD EPYC, Intel Xeon).", "a r²SCAN relaxation in VASP, with the guest's force constants, 4 runs (97 atoms): 1,567 to 2,082 s each on 32 vCPUs (AMD EPYC, Intel Xeon).", "a r²SCAN search for a saddle in VASP, with the guest's force constants and a descent to its ends, 11 runs (97 atoms): 1,684 to 11,772 s each on 32 vCPUs (AMD EPYC, Intel Xeon).", "a r²SCAN search for a saddle in VASP, from an elastic band, with the guest's force constants and a descent to its ends (97 atoms): 4,507 s on 32 vCPUs (AMD EPYC).", "PBEsol single points in VASP, with and without spin, 2 runs (97 atoms): 1,102 to 1,601 s each on 16 vCPUs (AMD EPYC)."]}